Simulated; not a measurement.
{"formula": "BaCuInSn2", "space_group": "Imm2", "property": "orbital make-up of the electronic states", "method": {"name": "r²SCAN, with Löwdin's projections of the states", "program": "our DFT code", "known_error": "In our tests on 61 crystals, our DFT code and VASP agreed within 0.05 eV on a centre and 1 point on a share nine times in ten, but another choice of orbitals often changes a share by 10 to 60% of itself, and typically moves a centre by 0.1 eV, or by 0.3 for an early metal's d and 0.7 for a metal's p."}, "notes": ["Our DFT code projects the states on free atoms' orbitals, made orthogonal by Löwdin's method, and our own script averages over energy, so counts and shares are approximate.", "A shell's centre is the mean energy of the middle 80% of its filled states, over all its element's atoms, and its marks are the means around their 10% and 90% points. Its count includes its share of the bonds, so a formally empty shell has one too.", "Energies are from the Fermi level, and states are counted down to −12 eV, or −17 for Ba 5p, In 5s, In 5p, Sn 5s and Sn 5p. A shell may have gaps between its marks, so its centre is a mean and needn't be a level. Weight in a distant band can pull a mark far out, and the centre too.", "Densities of states are of both spins, and are converged to about 5%, except beside narrow peaks and in dips. Those at the Fermi level are averaged over about 0.1 eV, so beside a steep edge they take in its tail.", "The rest of the states lies in shells that aren't named, such as most elements' outer s, or in no orbital, as between the atoms. Most metals' empty p shells aren't projected on, so their neighbours' counts and shares take in part of that weight.", "The empty d shell of Ba is projected on for the shares, and not for the counts.", "The d shell of Ba is wide enough to take in part of the neighbours' states, so its weight at the Fermi level can be too high.", "These states are calculated without spin–orbit coupling, which would split Ba 5p, In 5p and Sn 5p."], "structure": {"cell": {"a": 4.789, "b": 4.914, "c": 11.336}, "sites": [["Ba", "2a", 0, 0, 0], ["Cu", "2a", 0, 0, 0.36], ["In", "2b", 0, 0.5, 0.2593], ["Sn", "2a", 0, 0, 0.5916], ["Sn", "2b", 0, 0.5, 0.7531]], "relaxed_in": "r²SCAN", "starting_structure": "a guess, made by putting other elements into another crystal's structure, and relaxing or resizing it with learned potentials"}, "values": {"filled_shells": {"Ba 5p": {"electrons_per_atom": 6.0, "centre_eV": -13.96, "lower_mark_eV": -14.1, "upper_mark_eV": -13.4}, "Cu 3d": {"electrons_per_atom": 9.8, "centre_eV": -3.23, "lower_mark_eV": -3.7, "upper_mark_eV": -2.5}, "In 5s": {"electrons_per_atom": 1.4, "centre_eV": -5.15, "lower_mark_eV": -8.5, "upper_mark_eV": -1.2}, "In 5p": {"electrons_per_atom": 2.2, "centre_eV": -3.05, "lower_mark_eV": -8.8, "upper_mark_eV": -0.6}, "Sn 5s": {"electrons_per_atom": 1.5, "centre_eV": -7.24, "lower_mark_eV": -9.5, "upper_mark_eV": -2.7}, "Sn 5p": {"electrons_per_atom": 3.0, "centre_eV": -2.76, "lower_mark_eV": -6.9, "upper_mark_eV": -0.7}}, "states_at_the_fermi_level_per_eV_per_atom": 0.28, "mean_states_per_eV_per_atom_in_ranges_from_the_fermi_level": {"−1.5 to 0 eV": 0.43, "−0.3 to 0 eV": 0.29, "0 to 0.3 eV": 0.28, "0 to 1.5 eV": 0.41}, "shares_at_the_fermi_level_percent": {"Sn 5p": 42, "In 5p": 21, "Ba 5d": 16, "Sn 5s": 6, "Cu 3d": 4, "In 5s": 4, "the rest": 7}, "states_at_the_fermi_level_per_eV_per_atom_of_its_element": {"Ba 5d": 0.23, "Cu 3d": 0.062, "In 5s": 0.053, "In 5p": 0.29, "Sn 5s": 0.046, "Sn 5p": 0.3}}, "ground_state": {"method": "r²SCAN", "program": "our DFT code", "energy_above_hull_meV_per_atom": 2, "magnetic_order": "none"}, "notes_on_the_results": {"notes": ["Within 1.5 eV of the Fermi level the density of states, per eV and atom and averaged over about 0.1 eV, is highest (0.74) at +1.25 eV. Within 1.5 eV of the Fermi level it is lowest (0.22) at +0.70 eV."]}, "run_times": {"this_property": ["Our DFT code, r²SCAN single point with density of states, 2 runs (5 atoms, 8×8×8 k-mesh, 15×15×15 k-mesh for the density of states): 38 to 40 s each on 16 vCPUs (AMD EPYC).", "Of these, the runs added for the analysis of the shells (methods run: r²SCAN) used 11 vCPU-minutes.", "Of these, the runs added for the analysis of the Fermi level (methods run: r²SCAN) used 10 vCPU-minutes.", "A calculation may also rest on runs that weren't added for it."]}}